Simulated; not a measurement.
{"material": "Pnma Ni₂Si(001) on Fm-3m ZrO₂(110)", "family": "metals on semiconductors and insulators", "design": {"substrate": "ZrO2 Fm-3m", "film": "Ni2Si", "fit": 1}, "method": "One abrupt interface between two stoichiometric slabs in vacuum, at 0 K, with the film strained to the substrate. Indices are on the axes of each space group's standard setting. Each crystal was relaxed beforehand in r²SCAN+rVV10 in VASP. The learned potential PET-MAD ranked its faces and endings, and with D3 chose the arrangement, and but for magnetic metals and some other magnets set the film's thinning and inner displacements and each slab's far face, which DFT holds as they are. r²SCAN+rVV10 in our DFT code (PAW, 480 eV, dipole correction) relaxed up to 6 Å on each side of the interface, and the same atoms of each slab alone, for up to three pairs of endings. The values are those of the pair with the highest work of separation less the cost of its two cuts, which is the potential's less what the bare slabs gain in DFT. Band edges are those of the unstrained bulk crystals in HSE06, plus any spin–orbit shift from r²SCAN in VASP, lined up by the atoms' potentials in each slab's middle, and followed to the interface along any field there.", "check_against_measurements": {"summary": "The barriers were compared with published measurements on 249 pairs, whatever face was measured and with a pair's two barriers related by its measured gap, and were 0.45 eV off for electrons and 0.53 for holes (root mean square), with the largest misses on wide gaps. Their differences between two substrates under one metal beat predicting none, though for electrons only narrowly without the gaps of over 5 eV, but those between two metals on one substrate didn't: they were 0.44 eV off against 0.38, though 70% of those measured at 0.2 eV or more had the right sign. The works were compared with those of 62 pairs, mostly from liquid drops on ceramics or glass and then raised by 28% (the median by which the solid metals' calculated surface energies exceed their liquids' measured surface tensions), and were 0.76 J/m² too high on average, most of all on nitrides, SiC and diamond, and their differences were worse than predicting none (1.04 against 0.54 J/m²). The dipole is unchecked. Where two metals' barriers were calculated to differ by 0.65 eV or more, the measured difference was typically a third of that, so a ranking of metals is the calculation's, and may not hold in real contacts. The 25 electron barriers that were calculated at 0.6 eV or less, with 1.5 eV or more for holes, were 0.5 eV too low on average. About a fifth of the library was added after this comparison: most of its magnets, ordered alloys and semimetals, every crystal of over 24 atoms, and those with Pr, Nd or a noble gas. Eleven electron barriers with those metals, seven of them Cr's, were then 0.77 eV off, or 0.43 without Cr on BN, which was 2.2 eV too low. Three more were stopped unfinished.", "properties": {"electron barrier": {"bar": "missed, with an error in a change of substrate of 0.63 eV, against a bar of 0.40 and 1.31 for predicting no change", "least_change_taken_as_resolved": "0.65 eV"}, "hole barrier": {"bar": "missed, with an error in a change of substrate of 0.80 eV, against a bar of 0.40 and 1.71 for predicting no change", "least_change_taken_as_resolved": "0.8 eV"}}, "failed": {"a barrier's change between two metals on one substrate": "an error of 0.44 eV, against a bar of 0.40 and 0.38 for predicting no change", "work of separation": "an error in a change of 1.04 J/m², against a bar of 0.45 and 0.54 for predicting no change"}}, "known_limit": "Against measurements of liquid metals on crystals with a gap, this method's works of separation did worse than predicting no change. They are those of ideal, clean faces, and can be many times the measured ones, above all on diamond, SiC and nitrides. Our DFT code often warns that a k-mesh, which is shifted off Γ, lacks the crystal's symmetry. For 107 bulk crystals with that warning, the HSE06 gaps were within 0.1 eV of VASP's. Its effect on the slabs is untested.", "warnings": ["Nothing tests how far the two crystals would react in time, or whether this interface could be grown. Other faces, endings or oxygen contents can give very different values."], "substrate": {"formula": "ZrO2", "space_group": "Fm-3m", "lattice_lengths_A": [5.081, 5.081, 5.081], "face": "(110)", "cells_in_the_ending": 1, "outer_planes_before_relaxing": "ZrO₂, ZrO₂ at 1.8 Å", "on_the_relaxed_bare_face": "each element's outermost atom lies at a depth of 0.0 Å for O and 0.3 Å for Zr", "hse06_gap_eV": 5.0, "r2scan_rvv10_gap_without_spin_orbit_coupling_eV": 3.89, "spin_orbit_coupling_included": true, "bare_ionisation_energy_eV": 6.52, "bare_electron_affinity_eV": 1.52}, "film": {"formula": "Ni2Si", "space_group": "Pnma", "lattice_lengths_A": [4.913, 3.698, 6.996], "face": "(001)", "cells_in_the_ending": 1, "outer_planes_before_relaxing": "Ni, Si at 0.4 Å, Ni at 1.0 Å, Ni at 1.6 Å", "on_the_relaxed_bare_face": "each element's outermost atom lies at a depth of 0.0 Å for Ni and 0.2 Å for Si", "note": "The lattice lengths are the unstrained crystal's, and the bare levels the strained film's.", "bare_work_function_eV": 4.51}, "fit": "1 cell of Ni₂Si(001) on 1 of ZrO₂(110), with [010] along [1-10], in 18.3 Å² and 57 atoms; the film is strained by +3.4% and −2.9% in the plane and +0.4% along its normal", "values": {"electron_barrier_eV": 1.13, "hole_barrier_eV": 3.87, "work_of_separation_J_per_m2": 2.55, "shortest_distance_across_A": 1.75, "interface_dipole_eV": 1.86}, "standard_errors": {}, "definitions": {"electron_barrier_eV": "The substrate's conduction edge less the Fermi level.", "hole_barrier_eV": "The Fermi level less the substrate's valence edge.", "work_of_separation_J_per_m2": "The energy to part the interface into two relaxed slabs, with the film still strained.", "shortest_distance_across_A": "The shortest distance between an atom of the substrate and one of the film.", "interface_dipole_eV": "How far joining raises the film's levels against the substrate's, from where a common vacuum level puts them."}, "search": ["the learned potential PET-MAD, with D3's dispersion, relaxed 30 placings of 3 pairs of endings, and has a work of separation of 2.93 J/m² for this one", "ZrO₂ ends, before relaxing and in one cell of its face, in ZrO₂, ZrO₂ at 1.8 Å", "Ni₂Si ends, before relaxing and in one cell of its face, in Ni, Si at 0.4 Å, Ni at 1.0 Å, Ni at 1.6 Å"], "other_endings": ["in the same DFT with Ni₂Si ending in Si, Ni at 0.4 Å, Ni at 1.2 Å, Si at 1.6 Å, which ranks 0.27 J/m² behind: electron barrier 0.68 eV, hole barrier 4.31 eV, dipole +2.78 eV and work of separation 2.30 J/m², with a bare work function of 4.99 eV for Ni₂Si and Si–O nearest across (its joined cell's furthest atom, of Si, moved 0.30 Å)", "in the same DFT with Ni₂Si ending in Ni, Si at 0.6 Å, Ni at 1.0 Å, Ni at 1.9 Å, which ranks 0.81 J/m² behind: electron barrier 1.45 eV, hole barrier 3.54 eV, dipole +1.87 eV and work of separation 1.68 J/m², with a bare work function of 4.84 eV for Ni₂Si and Ni–O nearest across (its joined cell's furthest atom, of Si, moved 0.26 Å)"], "bonding": "shortest distance across 1.75 Å (Si–O, the film's atom first); contacts within 1.17 times their covalent radii and 0.7 Å of both atoms' shortest: Si–O 5.5 per nm² at 1.75 Å, Ni–O 5.5 per nm² at 1.97 Å, Ni–Zr 5.5 per nm² at 2.77 Å", "structure": {"cell_A": [[3.593, 0.0, 0.0], [0.0, 5.081, 0.0], [0.0, 0.0, 46.08]], "symbols": "Zr O O Zr O O Zr O O Zr O O Zr O O Zr O O Zr O O Zr O O Zr O O Zr O O Zr O O Ni Si Ni Ni Si Ni Ni Si Ni Ni Si Ni Ni Si Ni Ni Si Ni Ni Si Ni Ni Si Ni", "substrate_atoms": 33, "positions_from_the_learned_potential_A": [[0.0, 5.08, 7.01], [1.8, 1.23, 6.74], [1.8, 3.86, 6.74], [1.8, 2.54, 8.4], [0.0, 3.8, 8.58], [0.0, 1.27, 8.58], [3.59, 0.0, 10.45], [1.8, 1.27, 10.37], [1.8, 3.82, 10.37], [1.8, 2.54, 12.16], [0.0, 3.81, 12.16], [0.0, 1.27, 12.16], [0.0, 0.0, 13.96], [1.8, 1.27, 13.96], [1.8, 3.81, 13.96], [1.8, 2.54, 15.76], [0.0, 3.81, 15.76], [0.0, 1.27, 15.76], [0.0, 0.0, 17.55], [1.8, 1.27, 17.55], [1.8, 3.81, 17.55], [1.8, 2.54, 19.35], [0.0, 3.81, 19.35], [0.0, 1.27, 19.35], [0.0, 5.07, 21.09], [1.8, 1.18, 21.16], [1.8, 3.72, 21.16], [1.8, 2.53, 22.93], [0.0, 3.91, 22.97], [3.59, 1.4, 22.91], [3.59, 0.04, 24.65], [1.8, 1.08, 24.6], [1.79, 3.63, 24.87], [0.0, 2.82, 39.34], [0.0, 0.48, 39.13], [1.8, 4.28, 38.4], [1.8, 1.69, 37.99], [0.01, 3.01, 37.18], [0.0, 0.28, 36.83], [1.8, 3.71, 35.96], [1.8, 0.95, 35.64], [0.0, 2.22, 34.96], [0.0, 4.77, 34.35], [1.8, 3.47, 33.71], [1.8, 1.17, 33.35], [0.0, 2.8, 32.48], [0.0, 0.49, 32.12], [1.8, 4.27, 31.47], [1.8, 1.74, 30.88], [0.01, 3.01, 30.17], [0.0, 0.23, 29.87], [1.8, 3.66, 28.96], [1.8, 0.95, 28.7], [0.0, 2.27, 27.83], [0.0, 4.71, 27.42], [1.8, 3.44, 26.6], [1.8, 1.12, 26.55]], "relaxed_positions_A": [[0.0, 5.08, 7.01], [1.8, 1.23, 6.74], [1.8, 3.86, 6.74], [1.8, 2.54, 8.4], [0.0, 3.8, 8.58], [0.0, 1.27, 8.58], [3.59, 0.0, 10.45], [1.8, 1.27, 10.37], [1.8, 3.82, 10.37], [1.8, 2.54, 12.16], [0.0, 3.81, 12.16], [0.0, 1.27, 12.16], [0.0, 0.0, 13.96], [1.8, 1.27, 13.96], [1.8, 3.81, 13.96], [1.8, 2.54, 15.76], [0.0, 3.81, 15.76], [0.0, 1.27, 15.76], [0.0, 0.0, 17.55], [1.8, 1.27, 17.55], [1.8, 3.81, 17.55], [1.8, 2.54, 19.35], [0.0, 3.81, 19.35], [0.0, 1.27, 19.35], [-0.0, 5.07, 21.13], [1.8, 1.14, 21.14], [1.8, 3.68, 21.15], [1.8, 2.53, 22.96], [-0.0, 3.94, 22.97], [3.59, 1.43, 22.88], [3.59, 0.05, 24.68], [1.8, 1.08, 24.59], [1.8, 3.61, 24.87], [-0.0, 2.78, 39.36], [0.0, 0.43, 39.16], [1.8, 4.23, 38.43], [1.8, 1.65, 38.02], [0.0, 2.96, 37.2], [0.0, 0.24, 36.86], [1.8, 3.66, 35.99], [1.8, 0.9, 35.67], [0.0, 2.18, 34.99], [0.0, 4.72, 34.38], [1.8, 3.43, 33.74], [1.8, 1.13, 33.38], [0.0, 2.75, 32.5], [0.0, 0.45, 32.15], [1.8, 4.23, 31.54], [1.8, 1.7, 30.87], [0.0, 2.98, 30.21], [0.0, 0.18, 29.89], [1.8, 3.6, 29.0], [1.8, 0.86, 28.69], [0.0, 2.25, 27.84], [0.0, 4.69, 27.42], [1.8, 3.46, 26.61], [1.8, 1.12, 26.56]], "largest_force_eV_per_A": 0.022}, "run_times": ["structure search with the learned potential PET-MAD and D3 (57 atoms): 199 s on 16 vCPUs (AMD EPYC).", "r²SCAN+rVV10 potentials and edges of a bulk crystal in our DFT code (3 atoms): 3 s on 16 vCPUs (AMD EPYC).", "HSE06 band edges of a bulk crystal in our DFT code (3 atoms): 7 s on 16 vCPUs (Intel Xeon).", "r²SCAN+rVV10 relaxation of a slab in our DFT code, 7 runs (24 to 57 atoms): 29 to 228 s each on 16 vCPUs (AMD EPYC).", "r²SCAN+rVV10 single point of a slab in our DFT code, 7 runs (24 to 57 atoms): 29 to 143 s each on 16 vCPUs (AMD EPYC)."]}